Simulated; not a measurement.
{"formula": "La3Mn2Ga9", "space_group": "Immm", "property": "magnetic ground state among collinear orders", "method": {"name": "r²SCAN", "program": "dft", "known_error": "On metals of V to Ni other than oxides and halides in our tests, it told rightly whether a magnet has a net moment or is an antiferromagnet in 82 of 96, made strong magnets' net moments 14% too large on average, and gave moments to 13 of 22 that have no magnetic order. Its competing phases and elements may have used any of our builds. Put on one zero, their energies agreed within 0.13 meV per atom in nine of ten, but about one magnetic run in fifty ended in another state."}, "notes": ["The moments are spins alone, and a site's is that within a sphere whose radius is about 0.4 of its atom's shortest bond.", "A label such as La1 counts that element's sites, in the structure's order.", "Plain r²SCAN's moments in the antiferromagnetic metals that we tested were about right where the measured ones are large, but 1 to 2 μB too high where those are about 2 μB or less. Plain r²SCAN also gives moments, small or large, to many metals that have no magnetic order."], "caution": "Some of these results are doubtful; see the notes after them.", "structure": {"cell": {"a": 4.342, "b": 9.705, "c": 13.231}, "sites": [["La", "2a", 0, 0, 0], ["La", "4i", 0, 0, 0.3033], ["Mn", "4h", 0, 0.1935, 0.5], ["Ga", "2d", 0.5, 0, 0.5], ["Ga", "8l", 0, 0.2785, 0.1351], ["Ga", "8l", 0, 0.3624, 0.3409]], "relaxed_in": "r²SCAN", "starting_structure": "a guess, made by putting other elements into a known structure and scaling its cell"}, "values": {"magnetic_order": "antiferromagnetic", "kind_of_order_is_decided_in_this_method": true, "net_moment_μB_per_formula_unit": 0.0, "site_moments_μB": {"La1": [0.11, -0.11], "Mn": [3.82, -3.82], "Ga1": [0.06, -0.06]}, "list_of_orders": [{"order": "the ground state's order (spins opposed in none of the Mn–Mn pairs at 3.65 Å, none at 4.35 Å, none at 6.01 Å and all at 7.08 Å)", "energy_meV_per_magnetic_atom": -21}, {"order": "parallel spins", "energy_meV_per_magnetic_atom": 0}, {"order": "spins opposed in none of the Mn–Mn pairs at 3.65 Å, none at 4.35 Å, all at 6.01 Å and half at 7.08 Å", "energy_meV_per_magnetic_atom": 8.2}, {"order": "spins opposed in all of the Mn–Mn pairs at 3.65 Å, all at 4.35 Å, all at 6.01 Å and half at 7.08 Å", "energy_meV_per_magnetic_atom": 35}]}, "ground_state": {"method": "r²SCAN", "program": "dft", "energy_above_hull_meV_per_atom": 52}, "notes_on_the_results": {"notes": ["By their coarse meshes of k-points, the list's energies can be several meV off.", "Spins are parallel out to 5.95 Å, and opposed in all of the Mn–Mn pairs at 7.05 Å and in none at 7.37 Å. The spins form alternating (001) layers, 6.6 Å apart.", "This is the lowest state found from ten collinear starts. The list's distances and energies, per Mn, are from rougher runs with fewer k-points, on the structure relaxed from parallel spins. With the two compared states relaxed and with the full k-points, this state lies 22 meV per Mn below parallel spins. The list leaves out further states, from +42 up."]}}